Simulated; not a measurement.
{"property": "how strain changes a point defect's energies", "host": "diamond", "formula": "C", "defect": "O on a site of C paired with a vacancy of C", "symbol": "O_C–v_C", "method": "Plane-wave PAW DFT, in a supercell of 256 sites with one k-point away from Γ, Gaussian smearing of 0.01 eV and no symmetry, at 0 K and without vibrations, dispersion or spin–orbit coupling. Each charge starts from its own lowest site, structure and spin, which a search of many sites, rebonded shapes and random moves had found in r²SCAN and HSE06, without strain and with an older build. Other low shapes or spins were tried again here, and any that came lower was taken. HSE06 relaxed the atoms to 0.005 eV/Å without strain, and to 0.01 at each strain of the series. DD-r²SCAN and r²SCAN each moved the atoms again, without strain. Each method has its own lattice and elastic constants, and its cutoff's middle is 510 eV in HSE06, 570 eV in DD-r²SCAN and 570 eV in r²SCAN. DD-r²SCAN is a dielectric-dependent global hybrid on r²SCAN, whose 17.3% of exact exchange is the inverse of r²SCAN's optical permittivity. G₀W₀ gives only the slope of the host's gap, on r²SCAN's orbitals and lattice and among 6×6×6 k-points. Each relaxed cell was searched for lower electronic states, with an open shell's net spin held. A strained one starts from the unstrained structure and magnetic order, so another form may come lower under strain. Dipoles come from the stress less the perfect supercell's, averaged over the defect's own symmetry. Charged formation energies have Kumagai and Oba's correction, with r²SCAN's static permittivity and its slope in the strain. Their dipoles take the band edge's own slope, in place of the program's estimated offset.", "known_error": "Against measurements, and as a share of their mean size, HSE06 missed the volumes of 12 dopants in Si, Ge, GaAs and diamond by 20% on average, the pressure shifts of 16 levels in Si, Ge, GaAs and InP by 19%, and the traceless dipoles of 6 defects in Si and diamond by 26%, with every clear sign right. Most of those levels' shifts are largely the band's own. No other host was checked, and so no oxide or nitride.", "definitions": "Strain and stress are positive in tension. The conventional cell's a lies along x and its b in the plane of x and y, and tensors are listed as xx, yy, zz, yz, xz and xy. The elastic dipole is minus the formation energy's slope in the strain, with the atoms' chemical potentials fixed. The relaxation volume is that energy's slope in the pressure, where 1 Å³ is 6.24 meV/GPa. It's the crystal's change of volume at a fixed number of sites. An atom's listed neighbours are only its nearest, and may leave out bonds that are over about a tenth longer. So these volumes and the series leave out the new site that a vacancy's atom may take elsewhere, which its formation volume and enthalpy would include. A charged defect's values depend on where its electrons go, and have the Fermi level tied to the valence band's top unless they name the conduction band. Where a strain splits either edge, dipoles and slopes take its mean, while the series takes the highest valence state and the lowest conduction one. Under biaxial strain the crystal is a film on the named plane with a free face, and under uniaxial stress a bar along the named direction with free sides, both by linear elasticity. Slopes are for the printed orientation under each equivalent plane or direction. The series takes at each sign the one that lowers the energy most, as if the defect could turn. Each charge is oriented and turned by itself, so the difference of two charges' printed slopes needn't be a level's.", "notes": ["At the charge -1: Another spin lay close in the search, so the spin is uncertain.", "By the search it can also take the charge -2 and +2, at which it wasn't strained.", "At a biaxial strain of -2% in HSE06, the charge +1 may have changed its form, as its spin moved."], "host_crystal": {"space_group": "Fd-3m", "a_b_c_Å": {"HSE06": [3.546, 3.546, 3.546], "DD-r²SCAN": [3.546, 3.546, 3.546], "r²SCAN": [3.56, 3.56, 3.56]}, "volume_per_atom_Å3": {"HSE06": 5.57, "DD-r²SCAN": 5.57, "r²SCAN": 5.64}, "bulk_modulus_GPa": {"HSE06": 470, "DD-r²SCAN": 471, "r²SCAN": 451}, "elastic_constants_in_HSE06_GPa": {"C11": 1138, "C12": 137, "C44": 609}, "band_gap_eV": {"HSE06": 5.33, "DD-r²SCAN": 5.62, "r²SCAN": 4.36}, "gap_under_pressure_meV_per_GPa": {"HSE06": 5.3, "DD-r²SCAN": 5.5, "r²SCAN": 5.2, "G₀W₀": 6.2}, "dipole_to_add_per_unit_charge_for_the_conduction_band_in_HSE06_eV": [2.5, 2.5, 2.5, 0.0, 0.0, 0.0]}, "states": [{"charge": 1, "net_spin_μB": 1, "structure_in_HSE06": {"point_group_within_0.04_Å": "m", "in_words": "One O has 3 C at 1.53 Å, and lies on a site of C, which in the perfect crystal has 4 neighbours at a mean 1.53 Å. A site of C, which in the perfect crystal has 4 neighbours at a mean 1.53 Å, is empty, with 3 C at 1.61 to 1.66 Å and 1 O at 1.68 Å from its middle. The largest moments, in μB, are 0.47 on C, 0.47 on C and -0.33 on C.", "nearest_atoms_Å": ["O -0.48 0.48 -0.48", "C -1.33 -0.48 -1.33", "C 0.48 1.32 -1.33", "C -1.33 1.32 0.48", "C 1.43 0.42 1.43", "C -0.46 -1.43 1.47", "C 1.47 -1.43 -0.46"]}, "Bader_charges_and_volumes_in_HSE06": "O -0.96 e and 7.9 Å³", "elastic_dipole_eV": {"HSE06": [4.3, -1.9, 4.3, -5.3, 1.0, -5.3], "DD-r²SCAN": [4.7, -0.9, 4.7, -4.6, 0.8, -4.6], "r²SCAN": [4.6, -1.3, 4.6, -4.5, 0.5, -4.5]}, "relaxation_volume_Å3": {"HSE06": 0.7, "DD-r²SCAN": 1.0, "r²SCAN": 0.9}, "relaxation_volume_with_the_Fermi_level_at_the_conduction_band_Å3": {"HSE06": 1.6, "DD-r²SCAN": 1.8, "r²SCAN": 1.8}, "slopes_of_the_formation_energy": {"meV_per_%_of_biaxial_strain": {"(0 0 1), (1 0 0)": {"HSE06": -13, "DD-r²SCAN": -27, "r²SCAN": -23}, "(0 1 0)": {"HSE06": -90, "DD-r²SCAN": -95, "r²SCAN": -95}}, "meV_per_%_of_strain_under_uniaxial_stress": {"[1 1 0], [0 1 1]": {"HSE06": 47, "DD-r²SCAN": 33, "r²SCAN": 34}, "[1 -1 0], [0 1 -1]": {"HSE06": -60, "DD-r²SCAN": -60, "r²SCAN": -57}, "[1 0 -1]": {"HSE06": -35, "DD-r²SCAN": -39, "r²SCAN": -42}, "[1 0 1]": {"HSE06": -54, "DD-r²SCAN": -55, "r²SCAN": -52}}}}, {"charge": 0, "net_spin_μB": 2, "structure_in_HSE06": {"point_group_within_0.04_Å": "3m", "in_words": "One O has 3 C at 1.52 Å, and lies 0.15 Å from a site of C, which in the perfect crystal has 4 neighbours at a mean 1.53 Å. A site of C, which in the perfect crystal has 4 neighbours at a mean 1.53 Å, is empty, with 3 C at 1.62 Å and 1 O at 1.69 Å from its middle. The largest moments, in μB, are 0.43 on C, 0.43 on C and 0.43 on C.", "nearest_atoms_Å": ["O -0.49 0.49 -0.49", "C -1.32 -0.49 -1.32", "C 0.49 1.32 -1.32", "C -1.32 1.32 0.49", "C -0.43 -1.43 1.43", "C 1.43 0.43 1.43", "C 1.43 -1.43 -0.43"]}, "Bader_charges_and_volumes_in_HSE06": "O -0.96 e and 7.8 Å³", "elastic_dipole_eV": {"HSE06": [1.4, 1.4, 1.4, -2.7, 2.7, -2.7], "DD-r²SCAN": [1.4, 1.4, 1.4, -2.7, 2.7, -2.7], "r²SCAN": [1.8, 1.8, 1.8, -2.2, 2.2, -2.2]}, "relaxation_volume_Å3": {"HSE06": 0.5, "DD-r²SCAN": 0.5, "r²SCAN": 0.6}, "slopes_of_the_formation_energy": {"meV_per_%_of_biaxial_strain": {"(0 0 1), (0 1 0), (1 0 0)": {"HSE06": -25, "DD-r²SCAN": -26, "r²SCAN": -33}}, "meV_per_%_of_strain_under_uniaxial_stress": {"[1 1 0], [1 0 -1], [0 1 1]": {"HSE06": 16, "DD-r²SCAN": 14, "r²SCAN": 6}, "[1 -1 0], [1 0 1], [0 1 -1]": {"HSE06": -40, "DD-r²SCAN": -40, "r²SCAN": -38}}}}, {"charge": -1, "net_spin_μB": 3, "structure_in_HSE06": {"point_group_within_0.04_Å": "m", "in_words": "One O has 2 C at 1.41 Å, and lies 0.28 Å from a site of C, which in the perfect crystal has 4 neighbours at a mean 1.53 Å. A site of C, which in the perfect crystal has 4 neighbours at a mean 1.53 Å, is empty, with 3 C at 1.61 to 1.64 Å and 1 O at 1.61 Å from its middle. The largest moments, in μB, are 0.51 on C, 0.46 on C, 0.42 on C and 0.42 on C.", "nearest_atoms_Å": ["O 0.40 -0.57 0.40", "C 1.33 -1.27 -0.40", "C -0.40 -1.27 1.33", "C 0.52 1.52 -1.33", "C -1.33 1.52 0.52", "C -1.35 -0.37 -1.35", "C 1.52 0.73 1.52"]}, "Bader_charges_and_volumes_in_HSE06": "O -1.09 e and 8.1 Å³", "elastic_dipole_eV": {"HSE06": [2.9, 14.1, 2.9, 4.8, 8.4, 4.8], "DD-r²SCAN": [2.7, 14.4, 2.7, 5.0, 8.5, 5.0], "r²SCAN": [2.8, 13.9, 2.8, 5.0, 8.0, 5.0]}, "relaxation_volume_Å3": {"HSE06": 2.3, "DD-r²SCAN": 2.3, "r²SCAN": 2.3}, "relaxation_volume_with_the_Fermi_level_at_the_conduction_band_Å3": {"HSE06": 1.4, "DD-r²SCAN": 1.4, "r²SCAN": 1.5}, "slopes_of_the_formation_energy": {"meV_per_%_of_biaxial_strain": {"(0 0 1), (1 0 0)": {"HSE06": -163, "DD-r²SCAN": -166, "r²SCAN": -161}, "(0 1 0)": {"HSE06": -24, "DD-r²SCAN": -23, "r²SCAN": -26}}, "meV_per_%_of_strain_under_uniaxial_stress": {"[1 1 0], [0 1 1]": {"HSE06": -129, "DD-r²SCAN": -132, "r²SCAN": -130}, "[1 -1 0], [0 1 -1]": {"HSE06": -32, "DD-r²SCAN": -32, "r²SCAN": -29}, "[1 0 -1]": {"HSE06": 73, "DD-r²SCAN": 75, "r²SCAN": 69}, "[1 0 1]": {"HSE06": -97, "DD-r²SCAN": -97, "r²SCAN": -94}}}}], "levels": [{"transition": "(+1/0)", "above_the_valence_band_eV": {"HSE06": 1.73, "DD-r²SCAN": 1.88, "r²SCAN": 1.28}, "growth_of_its_distance_from_the_valence_band_meV_per_GPa": {"HSE06": -2, "DD-r²SCAN": -3, "r²SCAN": -2}, "growth_of_its_distance_from_the_conduction_band_meV_per_GPa": {"HSE06": 7, "DD-r²SCAN": 8, "r²SCAN": 7}}, {"transition": "(0/-1)", "above_the_valence_band_eV": {"HSE06": 3.01, "DD-r²SCAN": 2.98, "r²SCAN": 2.33}, "growth_of_its_distance_from_the_valence_band_meV_per_GPa": {"HSE06": 11, "DD-r²SCAN": 11, "r²SCAN": 10}, "growth_of_its_distance_from_the_conduction_band_meV_per_GPa": {"HSE06": -6, "DD-r²SCAN": -6, "r²SCAN": -5}}], "agreement_of_the_methods": "Each of the defect's volumes and slopes has 3 methods. Of the 22 that aren't close to zero, they agree on every sign, and their range is a median 9% of the largest size. They agree on the order of the charges' volumes.", "series_in_HSE06": {"hydrostatic_pressure": {"volume_change_%": [-1.5, 0.0, 1.5], "pressure_GPa": [7.27, 0.0, -6.85], "band_gap_eV": [5.366, 5.328, 5.291], "charge_+1": {"change_in_formation_energy_meV": [27, 0, -40], "the_same_at_the_conduction_band_meV": [65, 0, -77], "mean_distance_from_O_to_its_3_nearest_C_Å": [1.524, 1.533, 1.542], "mean_distance_from_an_empty_site_of_C_to_its_neighbours_Å": [1.634, 1.651, 1.668]}, "charge_0": {"change_in_formation_energy_meV": [15, 0, -26], "mean_distance_from_O_to_its_3_nearest_C_Å": [1.517, 1.525, 1.534], "mean_distance_from_an_empty_site_of_C_to_its_neighbours_Å": [1.621, 1.636, 1.651]}, "charge_-1": {"change_in_formation_energy_meV": [93, 0, -104], "mean_distance_from_O_to_its_2_nearest_C_Å": [1.409, 1.413, 1.417], "mean_distance_from_an_empty_site_of_C_to_its_neighbours_Å": [1.604, 1.619, 1.635]}, "(+1/0)_above_the_valence_band_eV": [1.715, 1.727, 1.741], "(0/-1)_above_the_valence_band_eV": [3.088, 3.011, 2.933]}, "biaxial_strain_on_(0 0 1)_unless_another_is_named": {"strain_%": [-2.0, -1.0, 0.0, 1.0, 2.0], "stress_GPa": [-26.73, -12.88, 0.0, 11.97, 23.08], "volume_change_per_unit_strain": 1.76, "band_gap_eV": [5.069, 5.2, 5.328, 4.952, 4.591], "rise_of_the_valence_top_beyond_its_mean_slope_meV": [146, 69, 0, 130, 254], "what_spin–orbit_coupling_would_add_to_that_rise_meV": [0, 0, 0, -5, -5], "charge_+1": {"plane": ["(0 0 1)", "(0 0 1)", null, "(0 1 0)", "(0 1 0)"], "change_in_formation_energy_meV": [4, 50, 0, 22, 7], "the_same_at_the_conduction_band_meV": [-255, -78, 0, -354, -730], "mean_distance_from_O_to_its_3_nearest_C_Å": [1.512, 1.523, 1.533, 1.543, 1.554], "mean_distance_from_an_empty_site_of_C_to_its_neighbours_Å": [1.587, 1.628, 1.651, 1.669, 1.688]}, "charge_0": {"change_in_formation_energy_meV": [-28, 6, 0, -43, -122], "mean_distance_from_O_to_its_3_nearest_C_Å": [1.506, 1.515, 1.525, 1.535, 1.546], "mean_distance_from_an_empty_site_of_C_to_its_neighbours_Å": [1.601, 1.619, 1.636, 1.654, 1.673]}, "charge_-1": {"plane": ["(0 1 0)", "(0 1 0)", null, "(0 0 1)", "(0 0 1)"], "change_in_formation_energy_meV": [-178, -66, 0, -312, -657], "mean_distance_from_O_to_its_2_nearest_C_Å": [1.395, 1.404, 1.413, 1.416, 1.419], "mean_distance_from_an_empty_site_of_C_to_its_neighbours_Å": [1.59, 1.604, 1.619, 1.639, 1.66]}, "(+1/0)_above_the_valence_band_eV": [1.695, 1.682, 1.727, 1.661, 1.597], "(0/-1)_above_the_valence_band_eV": [2.861, 2.939, 3.011, 2.742, 2.476]}, "uniaxial_stress_along_[1 1 0]_unless_another_is_named": {"strain_%": [-1.0, 0.0, 1.0], "stress_GPa": [-12.67, 0.0, 11.93], "volume_change_per_unit_strain": 0.87, "band_gap_eV": [5.247, 5.328, 5.13], "rise_of_the_valence_top_beyond_its_mean_slope_meV": [52, 0, 63], "what_spin–orbit_coupling_would_add_to_that_rise_meV": [-4, 0, -4], "charge_+1": {"direction": ["[1 1 0]", null, "[1 -1 0]"], "change_in_formation_energy_meV": [-20, 0, -4], "the_same_at_the_conduction_band_meV": [-101, 0, -202], "mean_distance_from_O_to_its_3_nearest_C_Å": [1.525, 1.533, 1.535], "mean_distance_from_an_empty_site_of_C_to_its_neighbours_Å": [1.637, 1.651, 1.66]}, "charge_0": {"direction": ["[1 1 0]", null, "[1 -1 0]"], "change_in_formation_energy_meV": [-27, 0, -47], "mean_distance_from_O_to_its_3_nearest_C_Å": [1.517, 1.525, 1.527], "mean_distance_from_an_empty_site_of_C_to_its_neighbours_Å": [1.627, 1.636, 1.645]}, "charge_-1": {"direction": ["[1 0 -1]", null, "[1 1 0]"], "change_in_formation_energy_meV": [-136, 0, -205], "mean_distance_from_O_to_its_2_nearest_C_Å": [1.405, 1.413, 1.414], "mean_distance_from_an_empty_site_of_C_to_its_neighbours_Å": [1.61, 1.619, 1.63]}, "(+1/0)_above_the_valence_band_eV": [1.72, 1.727, 1.684], "(0/-1)_above_the_valence_band_eV": [2.902, 3.011, 2.853]}}, "run_times": ["HSE06 relaxation and search for lower states of the perfect supercell, in the DFT code (256 atoms): 982 s on 8 vCPUs (AMD EPYC).", "HSE06 relaxation and search for lower states, in the DFT code, 3 runs (255 atoms): 31 to 35 s each on one H100.", "HSE06 relaxations and searches for lower states under strain of the perfect supercell, in the DFT code, 4 runs (256 atoms): 34 to 77 s each on one H200.", "HSE06 relaxations and searches for lower states under strain of the perfect supercell, in the DFT code, 2 runs (256 atoms): 44 to 67 s each on one H100.", "HSE06 relaxations and searches for lower states under strain, in the DFT code, 3 runs (255 atoms): 135 to 182 s each on one H100.", "r²SCAN relaxation and search for lower states of the perfect supercell, in the DFT code (256 atoms): 198 s on 8 vCPUs (AMD EPYC).", "r²SCAN relaxation, in the DFT code, 6 runs (255 atoms): 111 to 217 s each on 8 vCPUs (AMD EPYC, Intel Xeon).", "HSE06 relaxation, in the DFT code, 2 runs (255 atoms): 14 to 15 s each on one H100.", "DD-r²SCAN relaxation and search for lower states of the perfect supercell, in the DFT code (256 atoms): 31 s on one H200.", "DD-r²SCAN relaxation and search for lower states, in the DFT code, 3 runs (255 atoms): 35 to 43 s each on one H100.", "r²SCAN relaxation and search for lower states, in the DFT code, 3 runs (255 atoms): 499 to 1,029 s each on 8 vCPUs (Intel Xeon)."]}